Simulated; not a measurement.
{"series": "Paramagnetic defects on a site of Ga in β-Ga₂O₃, at the charge +3", "what_changes": "what is there (a small v is a vacancy)", "about": "These values are gathered from the members' own records, and the series may have further members that aren't given here. A pair of members is compared in the methods that have both. The methods disagree on it if two put it in opposite orders, each by more than any stated margin, and it's otherwise too close to tell if one is within that margin. Signs are counted likewise. A percentage is null where the mean size is within the margin. Agreement between methods doesn't show that they're right.", "quantities": [{"quantity": "the principal hyperfine coupling of ⁶⁹Ga, for the shell and along the axis where it's largest in HSE06, in MHz", "methods_and_checks": ["These are calculated by DFT in VASP, in HSE06, a dielectric-dependent PBE0, r²SCAN and PBEsol, all at HSE06's static structure, with no spin–orbit coupling. Even in the hybrids, a small isotropic part can be off by tens of per cent or more for that reason, as each record's tests on radicals show. Each cell has one k-point. For the same spin density a coupling goes as 1/S. Against measured couplings, HSE06's median error in size was 7% for nuclei other than transition-metal guests' own, which passed our check, and 39% for those, which missed it: d³ and d⁵ ions were too small, and the d⁷ and d⁸ ions of Co, Ni and Cu too large."], "members": [{"member": "Re_Ga, S = 1/2", "note": "on site 2 of Ga's 2 kinds (6 O at a mean 2.00 Å in the crystal)", "HSE06": 113.0, "DD-PBE0": 110.0, "r²SCAN": 146.0, "PBEsol": 184.0}, {"member": "Tc_Ga, S = 1/2", "note": "on site 1 of Ga's 2 kinds (4 O at a mean 1.84 Å in the crystal)", "HSE06": 38.3, "DD-PBE0": 37.3, "r²SCAN": 52.1, "PBEsol": 64.9}], "agreement": {"margin": 1.0, "all methods": {"on_each_member's_sign": {"agree": 2, "disagree": 0}, "on_each_pair's_order": {"agree": 1, "disagree": 0}}, "DD-PBE0 against HSE06": {"on_each_member's_sign": {"agree": 2, "disagree": 0}, "on_each_pair's_order": {"agree": 1, "disagree": 0}, "mean_difference": -2.0, "mean_absolute_difference_as_percent_of_the_mean_size": 2.6, "mean_absolute_difference_in_changes_between_members_as_percent_of_their_mean_size": 2.7}, "r²SCAN against HSE06": {"on_each_member's_sign": {"agree": 2, "disagree": 0}, "on_each_pair's_order": {"agree": 1, "disagree": 0}, "mean_difference": 23.4, "mean_absolute_difference_as_percent_of_the_mean_size": 30.9, "mean_absolute_difference_in_changes_between_members_as_percent_of_their_mean_size": 25.7}, "PBEsol against HSE06": {"on_each_member's_sign": {"agree": 2, "disagree": 0}, "on_each_pair's_order": {"agree": 1, "disagree": 0}, "mean_difference": 48.8, "mean_absolute_difference_as_percent_of_the_mean_size": 64.5, "mean_absolute_difference_in_changes_between_members_as_percent_of_their_mean_size": 59.4}}}, {"quantity": "the principal hyperfine coupling of ¹⁷O, for the shell and along the axis where it's largest in HSE06, in MHz", "methods_and_checks": ["These are calculated by DFT in VASP, in HSE06, a dielectric-dependent PBE0, r²SCAN and PBEsol, all at HSE06's static structure, with no spin–orbit coupling. Even in the hybrids, a small isotropic part can be off by tens of per cent or more for that reason, as each record's tests on radicals show. Each cell has one k-point. For the same spin density a coupling goes as 1/S. Against measured couplings, HSE06's median error in size was 7% for nuclei other than transition-metal guests' own, which passed our check, and 39% for those, which missed it: d³ and d⁵ ions were too small, and the d⁷ and d⁸ ions of Co, Ni and Cu too large."], "members": [{"member": "Re_Ga, S = 1/2", "note": "on site 2 of Ga's 2 kinds (6 O at a mean 2.00 Å in the crystal)", "HSE06": -25.5, "DD-PBE0": -25.7, "r²SCAN": -30.2, "PBEsol": -21.3}, {"member": "Tc_Ga, S = 1/2", "note": "on site 1 of Ga's 2 kinds (4 O at a mean 1.84 Å in the crystal)", "HSE06": -40.1, "DD-PBE0": -40.3, "r²SCAN": -42.3, "PBEsol": -33.6}], "agreement": {"margin": 1.0, "all methods": {"on_each_member's_sign": {"agree": 2, "disagree": 0}, "on_each_pair's_order": {"agree": 1, "disagree": 0}}, "DD-PBE0 against HSE06": {"on_each_member's_sign": {"agree": 2, "disagree": 0}, "on_each_pair's_order": {"agree": 1, "disagree": 0}, "mean_difference": -0.2, "mean_absolute_difference_as_percent_of_the_mean_size": 0.6, "mean_absolute_difference_in_changes_between_members_as_percent_of_their_mean_size": 0.0}, "r²SCAN against HSE06": {"on_each_member's_sign": {"agree": 2, "disagree": 0}, "on_each_pair's_order": {"agree": 1, "disagree": 0}, "mean_difference": -3.45, "mean_absolute_difference_as_percent_of_the_mean_size": 10.5, "mean_absolute_difference_in_changes_between_members_as_percent_of_their_mean_size": 17.1}, "PBEsol against HSE06": {"on_each_member's_sign": {"agree": 2, "disagree": 0}, "on_each_pair's_order": {"agree": 1, "disagree": 0}, "mean_difference": 5.35, "mean_absolute_difference_as_percent_of_the_mean_size": 16.3, "mean_absolute_difference_in_changes_between_members_as_percent_of_their_mean_size": 15.8}}}]}